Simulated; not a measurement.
{"material": "Pm-3m BaZrO₃(110) on Ia-3d Gd₃Ga₅O₁₂(110)", "family": "junctions of semiconductors and insulators", "design": {"substrate": "Gd3Ga5O12", "film": "BaZrO3", "fit": 1}, "method": "One abrupt interface between two stoichiometric slabs in vacuum, at 0 K, with the film strained to the substrate. Indices are on the axes of each space group's standard setting. Each crystal was relaxed beforehand in r²SCAN+rVV10 in VASP. The learned potential PET-MAD ranked its faces and endings, and with D3 chose the arrangement, and but for magnetic metals and some other magnets set the film's thinning and inner displacements and each slab's far face, which DFT holds as they are. r²SCAN+rVV10 in our DFT code (PAW, 480 eV, dipole correction) relaxed up to 6 Å on each side of the interface, and the same atoms of each slab alone, for up to three pairs of endings. The values are those of the pair with the highest work of separation less the cost of its two cuts, which is the potential's less what the bare slabs gain in DFT. Band edges are those of the unstrained bulk crystals in HSE06, plus any spin–orbit shift from r²SCAN in VASP, lined up by the atoms' potentials in each slab's middle, and followed to the interface along any field there.", "check_against_measurements": {"summary": "The valence offsets were compared with published measurements on 103 pairs, whatever face was measured, and the conduction offsets on 40, many of them derived from measured gaps. They were 0.91 and 0.93 eV off (root mean square). Half of the valence offsets were within 0.38 eV, but 19 missed by over 1 eV, and the worst by 3.9 eV. Sorted afterwards, those with a face that is said to be made neutral by a partly filled plane, or with a warning of a field, did no better than predicting no change, and those with a gap of over 6 eV were about 1.2 eV off. The work and the dipole are unchecked. About a fifth of the library was added after this comparison: most of its magnets, ordered alloys and semimetals, every crystal of over 24 atoms, and those with Pr, Nd or a noble gas.", "properties": {"valence offset": {"bar": "missed, with a mean error in a change of 0.92 eV, against a bar of 0.35 and 1.76 for predicting no change", "least_change_taken_as_resolved": "0.95 eV"}, "conduction offset": {"bar": "missed, with a mean error in a change of 0.70 eV, against a bar of 0.35 and 1.42 for predicting no change", "least_change_taken_as_resolved": "0.95 eV"}}}, "known_limit": "Where our DFT code holds a lanthanide's 4f shell in the core, it uses pslibrary's PAW files with an added f projector. That projector was set by agreement with VASP, so a repeat in VASP isn't wholly independent.", "warnings": ["The 4f electrons of Gd are held in the core, as for a trivalent atom, by pslibrary's PAW files with an added f projector that was set by agreement with VASP.", "Only those faces of Gd₃Ga₅O₁₂ that have small cells were tried, so it may have one of lower energy.", "Nothing tests how far the two crystals would react in time, or whether this interface could be grown. Other faces, endings or oxygen contents can give very different values."], "caution": "Some of these results are doubtful; see the notes after them.", "substrate": {"formula": "Gd3Ga5O12", "space_group": "Ia-3d", "lattice_lengths_A": [12.321, 12.321, 12.321], "face": "(110)", "cells_in_the_ending": 1, "outer_planes_before_relaxing": "O, GdGa at 0.4 Å, O₃ at 0.9 Å, Gd₂Ga₂O₄ at 1.6 Å (the cut goes through a plane of O₄, and leaves it partly filled, with O)", "on_the_relaxed_bare_face": "each element's outermost atom lies at a depth of 0.0 Å for O, 0.7 Å for Gd and 0.7 Å for Ga", "hse06_gap_eV": 5.2, "r2scan_rvv10_gap_without_spin_orbit_coupling_eV": 4.09, "spin_orbit_coupling_included": true, "bare_ionisation_energy_eV": 6.67, "bare_electron_affinity_eV": 1.47}, "film": {"formula": "BaZrO3", "space_group": "Pm-3m", "lattice_lengths_A": [4.195, 4.195, 4.195], "face": "(110)", "cells_in_the_ending": 1, "outer_planes_before_relaxing": "O, BaZrO at 1.5 Å, O₂ at 3.0 Å (the cut goes through a plane of O₂, and leaves it partly filled, with O)", "on_the_relaxed_bare_face": "each element's outermost atom lies at a depth of 0.0 Å for O, 1.0 Å for Ba and 1.1 Å for Zr", "note": "The lattice lengths are the unstrained crystal's, and the bare levels the strained film's.", "hse06_gap_eV": 4.68, "r2scan_rvv10_gap_without_spin_orbit_coupling_eV": 3.74, "spin_orbit_coupling_included": true, "bare_ionisation_energy_eV": 6.94, "bare_electron_affinity_eV": 2.26}, "fit": "4 cells of BaZrO₃(110) on 1 of Gd₃Ga₅O₁₂(110), with [1-1-2] along [1-1-1], in 107.3 Å² and 340 atoms; the film is strained by +3.8% and +3.8% in the plane and −2.3% along its normal", "values": {"valence_offset_eV": 0.35, "conduction_offset_eV": -0.17, "work_of_separation_J_per_m2": 1.99, "shortest_distance_across_A": 1.83, "interface_dipole_eV": 0.62, "alignment": "straddling (type I), with the lower conduction edge in BaZrO₃ and the higher valence edge in BaZrO₃"}, "standard_errors": {}, "definitions": {"valence_offset_eV": "The film's valence edge less the substrate's.", "conduction_offset_eV": "The film's conduction edge less the substrate's.", "work_of_separation_J_per_m2": "The energy to part the interface into two relaxed slabs, with the film still strained.", "shortest_distance_across_A": "The shortest distance between an atom of the substrate and one of the film.", "interface_dipole_eV": "How far joining raises the film's levels against the substrate's, from where a common vacuum level puts them."}, "search": ["the learned potential PET-MAD, with D3's dispersion, relaxed 32 placings, and has a work of separation of 2.02 J/m² for this one", "Gd₃Ga₅O₁₂ ends, before relaxing and in one cell of its face, in O, GdGa at 0.4 Å, O₃ at 0.9 Å, Gd₂Ga₂O₄ at 1.6 Å (the cut goes through a plane of O₄, and leaves it partly filled, with O)", "BaZrO₃ ends, before relaxing and in one cell of its face, in O, BaZrO at 1.5 Å, O₂ at 3.0 Å (the cut goes through a plane of O₂, and leaves it partly filled, with O)", "the potential has no spin, and was given Y in place of Gd"], "other_endings": [], "bonding": "shortest distance across 1.83 Å (O–Ga, the film's atom first); contacts within 1.17 times their covalent radii and 0.7 Å of both atoms' shortest: O–Ga 2.8 per nm² at 1.83–1.87 Å, Zr–O 1.9 per nm² at 2.01–2.21 Å, O–Gd 1.9 per nm² at 2.19 Å, Ba–O 4.7 per nm² at 2.54–3.07 Å", "structure": {"cell_A": [[10.67, 0.0, 0.0], [-3.557, 10.06, 0.0], [0.0, 0.0, 56.0]], "symbols": "O Gd Ga O O O Gd Gd Ga Ga O O O O O O O O Ga Ga Ga Ga O O O O O O O O Gd Gd Ga Ga O O O O Gd Gd Ga Ga O O O O Gd Gd Ga Ga O O O O O O O O Ga Ga Ga Ga O O O O O O O O Gd Gd Ga Ga O O O O Gd Gd Ga Ga O O O O Gd Gd Ga Ga O O O O O O O O Ga Ga Ga Ga O O O O O O O O Gd Gd Ga Ga O O O O Gd Gd Ga Ga O O O O Gd Gd Ga Ga O O O O O O O O Ga Ga Ga Ga O O O O O O O O Gd Gd Ga Ga O O O O Gd Gd Ga Ga O O O O Gd Gd Ga Ga O O O O O O O O Ga Ga Ga Ga O O O O O O O O Gd Gd Ga Ga O O O Gd Ga O O Ba Zr O O O Ba Zr O O O Ba Zr O O O Ba Zr O O O Ba Zr O O O Ba Zr O O O Ba Zr O O O Ba Zr O O O Ba Zr O O O Ba Zr O O O Ba Zr O O O Ba Zr O O O Ba Zr O O O Ba Zr O O O Ba Zr O O O Ba Zr O O O Ba Zr O O O Ba Zr O O O Ba Zr O O O Ba Zr O O O Ba Zr O O O Ba Zr O O O Ba Zr O O O Ba Zr O O O Ba Zr O O O Ba Zr O O O Ba Zr O O O Ba Zr O O", "substrate_atoms": 200, "positions_from_the_learned_potential_A": [[2.56, 2.53, 6.77], [6.32, 5.04, 7.47], [4.1, 2.23, 7.48], [5.38, 1.04, 7.58], [2.32, 5.17, 7.84], [-0.43, 5.06, 7.77], [0.99, 3.29, 8.06], [0.98, 6.77, 8.31], [4.29, 8.15, 8.45], [8.16, 1.79, 8.39], [9.82, 1.32, 8.04], [2.63, 8.53, 8.12], [7.59, 6.22, 8.53], [4.85, 3.75, 8.4], [4.89, 6.44, 8.44], [7.63, 3.52, 8.39], [0.24, 8.87, 9.01], [1.49, 1.21, 9.13], [-0.01, 0.18, 9.4], [-1.66, 5.09, 9.21], [3.52, 5.0, 9.26], [1.76, 10.02, 9.14], [7.11, 1.03, 9.64], [5.54, 8.97, 9.44], [2.28, 3.66, 10.03], [-0.49, 6.43, 10.09], [-0.56, 3.7, 10.1], [2.34, 6.36, 10.16], [-2.67, 8.69, 10.3], [4.42, 1.46, 10.3], [6.35, 6.92, 10.34], [6.22, 3.09, 10.38], [2.61, 1.88, 10.38], [-0.85, 8.24, 10.31], [4.83, 4.97, 10.76], [7.64, 5.02, 10.82], [2.27, 9.33, 11.05], [10.12, 0.77, 11.13], [0.89, 5.03, 11.45], [7.97, 0.0, 11.54], [2.67, 7.58, 11.48], [9.74, 2.55, 11.47], [4.48, 7.76, 11.82], [7.96, 2.33, 11.87], [-0.49, 8.73, 12.08], [2.25, 1.33, 12.11], [4.44, 0.62, 12.5], [-2.65, 9.42, 12.55], [8.01, 5.63, 12.51], [4.44, 4.42, 12.5], [5.45, 2.86, 12.54], [7.01, 7.2, 12.53], [0.12, 3.26, 12.8], [1.66, 6.8, 12.8], [-0.87, 5.91, 12.89], [2.65, 4.15, 12.89], [5.8, 9.47, 13.38], [6.64, 0.59, 13.38], [7.11, 2.51, 13.62], [1.78, 2.51, 13.62], [5.34, 7.54, 13.62], [0.0, 7.54, 13.62], [4.87, 5.62, 13.85], [7.58, 4.44, 13.85], [0.87, 9.18, 14.34], [0.91, 0.88, 14.34], [3.43, 1.77, 14.44], [-1.66, 8.29, 14.44], [8.77, 2.18, 14.67], [3.68, 7.88, 14.67], [-0.89, 4.4, 14.7], [2.67, 5.66, 14.7], [2.67, 9.43, 14.7], [9.78, 0.63, 14.7], [0.47, 6.38, 15.16], [1.31, 3.68, 15.16], [6.21, 7.36, 15.4], [6.24, 2.7, 15.4], [2.67, 0.0, 15.79], [6.22, 5.03, 15.79], [-2.67, 7.54, 15.79], [4.45, 2.51, 15.79], [8.42, 5.79, 16.19], [4.03, 4.27, 16.19], [9.42, 0.05, 16.42], [3.03, 10.01, 16.42], [4.45, 8.17, 16.88], [8.0, 1.89, 16.88], [0.89, 3.14, 16.88], [0.89, 6.92, 16.88], [2.69, 6.48, 16.92], [-0.91, 3.58, 16.92], [4.08, 1.31, 17.15], [-2.3, 8.75, 17.15], [1.25, 1.37, 17.24], [0.52, 8.69, 17.24], [7.24, 3.95, 17.74], [5.21, 6.11, 17.74], [3.56, 5.03, 17.97], [5.34, 0.0, 17.97], [0.0, 0.0, 17.97], [-1.78, 5.03, 17.97], [-0.12, 6.11, 18.21], [1.9, 3.95, 18.21], [5.86, 8.69, 18.7], [6.59, 1.37, 18.7], [3.03, 8.75, 18.79], [9.42, 1.31, 18.79], [4.43, 3.58, 19.03], [8.02, 6.48, 19.03], [2.67, 1.89, 19.06], [-0.89, 8.17, 19.06], [6.22, 6.92, 19.06], [6.22, 3.14, 19.06], [-2.3, 10.01, 19.52], [4.08, 0.05, 19.52], [-1.31, 4.27, 19.75], [3.09, 5.79, 19.75], [8.0, 0.0, 20.15], [0.89, 5.03, 20.15], [-0.89, 2.51, 20.15], [2.67, 7.54, 20.15], [0.91, 2.7, 20.55], [0.87, 7.36, 20.55], [6.64, 3.68, 20.78], [5.8, 6.38, 20.78], [8.0, 5.66, 21.24], [4.45, 4.4, 21.24], [4.45, 0.63, 21.24], [-2.67, 9.43, 21.24], [-1.66, 7.88, 21.27], [3.43, 2.18, 21.27], [3.68, 8.29, 21.51], [8.77, 1.77, 21.51], [6.24, 0.88, 21.6], [6.21, 9.18, 21.6], [2.25, 4.44, 22.09], [-0.47, 5.62, 22.09], [0.0, 7.54, 22.33], [5.34, 7.54, 22.33], [1.78, 2.51, 22.33], [7.11, 2.51, 22.33], [1.31, 0.59, 22.56], [0.47, 9.47, 22.56], [7.98, 4.15, 23.05], [4.46, 5.91, 23.05], [6.99, 6.8, 23.15], [5.46, 3.26, 23.15], [1.66, 7.26, 23.43], [0.1, 2.83, 23.39], [2.67, 9.41, 23.4], [9.79, 0.6, 23.42], [-0.88, 4.41, 23.43], [2.64, 5.71, 23.35], [7.6, 1.32, 23.81], [4.83, 8.66, 23.9], [2.64, 2.3, 24.09], [-0.85, 7.79, 24.09], [6.27, 5.03, 24.47], [-0.93, 10.05, 24.46], [4.4, 2.58, 24.48], [-2.62, 7.56, 24.45], [4.79, 0.79, 24.8], [-3.08, 9.29, 24.93], [2.27, 5.02, 25.0], [-0.48, 5.02, 25.11], [0.9, 3.12, 25.57], [0.93, 6.85, 25.78], [4.43, 8.07, 25.6], [8.03, 1.97, 25.47], [9.77, 1.36, 25.62], [2.68, 8.69, 25.72], [7.7, 6.33, 25.75], [4.83, 3.76, 25.86], [4.9, 6.33, 26.05], [7.61, 3.68, 25.87], [0.16, 8.99, 26.55], [1.69, 1.02, 26.46], [-3.47, 10.04, 26.78], [-1.73, 5.06, 26.7], [3.44, 5.02, 26.5], [5.2, 0.13, 26.5], [6.87, 1.17, 26.69], [5.48, 8.89, 26.91], [2.48, 3.47, 27.2], [-0.59, 6.45, 27.46], [-0.51, 3.63, 27.24], [2.36, 6.23, 27.39], [-2.61, 8.63, 27.91], [4.6, 1.34, 27.85], [6.55, 6.96, 27.63], [6.22, 3.3, 27.72], [2.8, 1.75, 27.76], [-0.81, 8.23, 27.96], [4.68, 4.13, 29.16], [7.56, 5.07, 28.09], [10.03, 0.77, 28.47], [7.81, 0.08, 28.25], [9.62, 2.57, 28.57], [7.75, 2.17, 29.1], [5.9, 6.83, 49.23], [4.87, 1.59, 48.26], [5.01, 5.55, 48.12], [6.6, 4.04, 48.13], [3.83, 3.9, 46.97], [5.64, 6.45, 46.5], [6.68, 4.16, 45.25], [3.13, 2.9, 45.32], [4.88, 1.6, 45.31], [5.78, 6.65, 43.85], [4.0, 4.13, 43.85], [4.89, 1.62, 42.4], [4.89, 5.39, 42.4], [6.67, 4.13, 42.4], [4.0, 4.13, 40.95], [5.78, 6.65, 40.95], [6.67, 4.13, 39.5], [3.11, 2.88, 39.5], [4.89, 1.62, 39.5], [5.78, 6.65, 38.05], [4.0, 4.13, 38.05], [4.89, 1.62, 36.6], [4.89, 5.39, 36.6], [6.67, 4.13, 36.6], [4.0, 4.13, 35.15], [5.78, 6.65, 35.15], [6.61, 4.2, 33.77], [3.11, 2.91, 33.66], [4.84, 1.58, 33.77], [5.68, 6.64, 32.41], [4.05, 3.99, 32.19], [4.75, 1.7, 30.69], [4.99, 5.38, 30.69], [6.78, 4.27, 31.06], [5.84, 6.92, 29.69], [-1.21, 4.31, 49.23], [4.87, 9.13, 48.26], [8.57, 3.04, 48.12], [-0.51, 1.53, 48.13], [7.39, 1.39, 46.97], [9.2, 3.93, 46.5], [-0.43, 1.64, 45.25], [6.69, 0.39, 45.32], [4.88, 9.15, 45.31], [-1.34, 4.13, 43.85], [7.56, 1.62, 43.85], [4.89, 9.16, 42.4], [8.45, 2.88, 42.4], [-0.45, 1.62, 42.4], [7.56, 1.62, 40.95], [-1.34, 4.13, 40.95], [-0.45, 1.62, 39.5], [6.67, 0.36, 39.5], [4.89, 9.16, 39.5], [-1.34, 4.13, 38.05], [7.56, 1.62, 38.05], [4.89, 9.16, 36.6], [8.45, 2.88, 36.6], [-0.45, 1.62, 36.6], [7.56, 1.62, 35.15], [-1.34, 4.13, 35.15], [-0.41, 1.76, 33.88], [6.62, 0.4, 33.73], [4.88, 9.19, 33.71], [9.14, 4.08, 32.55], [7.28, 1.51, 32.12], [5.02, 8.97, 31.15], [8.35, 2.95, 31.09], [9.96, 1.36, 31.29], [-0.82, 3.76, 29.95], [2.35, 9.34, 49.23], [1.31, 4.1, 48.26], [1.45, 8.07, 48.12], [3.04, 6.56, 48.13], [0.28, 6.42, 46.97], [2.08, 8.96, 46.5], [3.13, 6.67, 45.25], [-0.43, 5.42, 45.32], [1.32, 4.12, 45.31], [2.22, 9.16, 43.85], [0.44, 6.65, 43.85], [1.33, 4.13, 42.4], [1.33, 7.91, 42.4], [3.11, 6.65, 42.4], [0.44, 6.65, 40.95], [2.22, 9.16, 40.95], [3.11, 6.65, 39.5], [-0.45, 5.39, 39.5], [1.33, 4.13, 39.5], [2.22, 9.16, 38.05], [0.44, 6.65, 38.05], [1.33, 4.13, 36.6], [1.33, 7.91, 36.6], [3.11, 6.65, 36.6], [0.44, 6.65, 35.15], [2.22, 9.16, 35.15], [3.12, 6.57, 33.68], [-0.36, 5.4, 33.63], [1.35, 4.13, 33.78], [2.01, 9.12, 32.29], [0.34, 6.65, 32.12], [1.54, 4.71, 29.23], [1.66, 7.98, 30.7], [3.09, 6.54, 30.85], [2.82, 9.24, 29.58], [2.35, 1.8, 49.23], [-2.25, 6.62, 48.26], [1.45, 0.52, 48.12], [-0.51, 9.07, 48.13], [7.39, 8.93, 46.97], [2.08, 1.42, 46.5], [-0.43, 9.18, 45.25], [6.69, 7.93, 45.32], [-2.23, 6.63, 45.31], [2.22, 1.62, 43.85], [-3.11, 9.16, 43.85], [-2.22, 6.65, 42.4], [1.33, 0.36, 42.4], [-0.45, 9.16, 42.4], [-3.11, 9.16, 40.95], [2.22, 1.62, 40.95], [-0.45, 9.16, 39.5], [6.67, 7.91, 39.5], [-2.22, 6.65, 39.5], [2.22, 1.62, 38.05], [-3.11, 9.16, 38.05], [-2.22, 6.65, 36.6], [1.33, 0.36, 36.6], [-0.45, 9.16, 36.6], [-3.11, 9.16, 35.15], [2.22, 1.62, 35.15], [-0.44, 9.13, 33.72], [6.74, 7.81, 33.72], [-2.22, 6.68, 33.75], [2.19, 1.4, 32.3], [-2.94, 8.92, 31.89], [-2.1, 6.45, 30.64], [1.04, 0.63, 30.87], [-0.11, 8.32, 29.7], [2.19, 1.55, 29.48]], "relaxed_positions_A": [[2.56, 2.53, 6.77], [6.32, 5.04, 7.47], [4.1, 2.23, 7.48], [5.38, 1.04, 7.58], [2.32, 5.17, 7.84], [-0.43, 5.06, 7.77], [0.99, 3.29, 8.06], [0.98, 6.77, 8.31], [4.29, 8.15, 8.45], [8.16, 1.79, 8.39], [9.82, 1.32, 8.04], [2.63, 8.53, 8.12], [7.59, 6.22, 8.53], [4.85, 3.75, 8.4], [4.89, 6.44, 8.44], [7.63, 3.52, 8.39], [0.24, 8.87, 9.01], [1.49, 1.21, 9.13], [-0.01, 0.18, 9.4], [-1.66, 5.09, 9.21], [3.52, 5.0, 9.26], [1.76, 10.02, 9.14], [7.11, 1.03, 9.64], [5.54, 8.97, 9.44], [2.28, 3.66, 10.03], [-0.49, 6.43, 10.09], [-0.56, 3.7, 10.1], [2.34, 6.36, 10.16], [-2.67, 8.69, 10.3], [4.42, 1.46, 10.3], [6.35, 6.92, 10.34], [6.22, 3.09, 10.38], [2.61, 1.88, 10.38], [-0.85, 8.24, 10.31], [4.83, 4.97, 10.76], [7.64, 5.02, 10.82], [2.27, 9.33, 11.05], [10.12, 0.77, 11.13], [0.89, 5.03, 11.45], [7.97, 0.0, 11.54], [2.67, 7.58, 11.48], [9.74, 2.55, 11.47], [4.48, 7.76, 11.82], [7.96, 2.33, 11.87], [-0.49, 8.73, 12.08], [2.25, 1.33, 12.11], [4.44, 0.62, 12.5], [-2.65, 9.42, 12.55], [8.01, 5.63, 12.51], [4.44, 4.42, 12.5], [5.45, 2.86, 12.54], [7.01, 7.2, 12.53], [0.12, 3.26, 12.8], [1.66, 6.8, 12.8], [-0.87, 5.91, 12.89], [2.65, 4.15, 12.89], [5.8, 9.47, 13.38], [6.64, 0.59, 13.38], [7.11, 2.51, 13.62], [1.78, 2.51, 13.62], [5.34, 7.54, 13.62], [0.0, 7.54, 13.62], [4.87, 5.62, 13.85], [7.58, 4.44, 13.85], [0.87, 9.18, 14.34], [0.91, 0.88, 14.34], [3.43, 1.77, 14.44], [-1.66, 8.29, 14.44], [8.77, 2.18, 14.67], [3.68, 7.88, 14.67], [-0.89, 4.4, 14.7], [2.67, 5.66, 14.7], [2.67, 9.43, 14.7], [9.78, 0.63, 14.7], [0.47, 6.38, 15.16], [1.31, 3.68, 15.16], [6.21, 7.36, 15.4], [6.24, 2.7, 15.4], [2.67, 0.0, 15.79], [6.22, 5.03, 15.79], [-2.67, 7.54, 15.79], [4.45, 2.51, 15.79], [8.42, 5.79, 16.19], [4.03, 4.27, 16.19], [9.42, 0.05, 16.42], [3.03, 10.01, 16.42], [4.45, 8.17, 16.88], [8.0, 1.89, 16.88], [0.89, 3.14, 16.88], [0.89, 6.92, 16.88], [2.69, 6.48, 16.92], [-0.91, 3.58, 16.92], [4.08, 1.31, 17.15], [-2.3, 8.75, 17.15], [1.25, 1.37, 17.24], [0.52, 8.69, 17.24], [7.24, 3.95, 17.74], [5.21, 6.11, 17.74], [3.56, 5.03, 17.97], [5.34, 0.0, 17.97], [0.0, 0.0, 17.97], [-1.78, 5.03, 17.97], [-0.12, 6.11, 18.21], [1.9, 3.95, 18.21], [5.86, 8.69, 18.7], [6.59, 1.37, 18.7], [3.03, 8.75, 18.79], [9.42, 1.31, 18.79], [4.43, 3.58, 19.03], [8.02, 6.48, 19.03], [2.67, 1.89, 19.06], [-0.89, 8.17, 19.06], [6.22, 6.92, 19.06], [6.22, 3.14, 19.06], [-2.3, 10.01, 19.52], [4.08, 0.05, 19.52], [-1.31, 4.27, 19.75], [3.09, 5.79, 19.75], [8.0, 0.0, 20.15], [0.89, 5.03, 20.15], [-0.89, 2.51, 20.15], [2.67, 7.54, 20.15], [0.91, 2.7, 20.55], [0.87, 7.36, 20.55], [6.64, 3.68, 20.78], [5.8, 6.38, 20.78], [8.0, 5.66, 21.24], [4.45, 4.4, 21.24], [4.45, 0.63, 21.24], [-2.67, 9.43, 21.24], [-1.66, 7.88, 21.27], [3.43, 2.18, 21.27], [3.68, 8.29, 21.51], [8.77, 1.77, 21.51], [6.24, 0.88, 21.6], [6.21, 9.18, 21.6], [2.25, 4.44, 22.09], [-0.47, 5.62, 22.09], [0.0, 7.54, 22.33], [5.34, 7.54, 22.33], [1.78, 2.51, 22.33], [7.11, 2.51, 22.33], [1.31, 0.59, 22.56], [0.47, 9.47, 22.56], [7.98, 4.15, 23.05], [4.46, 5.91, 23.05], [6.99, 6.8, 23.15], [5.46, 3.26, 23.15], [1.66, 7.25, 23.44], [0.1, 2.84, 23.38], [2.66, 9.42, 23.42], [9.79, 0.6, 23.44], [-0.88, 4.42, 23.44], [2.64, 5.7, 23.36], [7.59, 1.34, 23.84], [4.84, 8.65, 23.91], [2.64, 2.31, 24.09], [-0.85, 7.77, 24.09], [6.27, 5.03, 24.49], [-0.93, 10.04, 24.47], [4.4, 2.58, 24.49], [-2.63, 7.55, 24.46], [4.8, 0.8, 24.83], [-3.09, 9.28, 24.95], [2.29, 5.02, 25.02], [-0.49, 5.02, 25.13], [0.9, 3.12, 25.59], [0.93, 6.85, 25.8], [4.44, 8.07, 25.62], [8.03, 1.97, 25.49], [9.77, 1.38, 25.66], [2.69, 8.7, 25.76], [7.72, 6.33, 25.77], [4.82, 3.74, 25.88], [4.89, 6.33, 26.08], [7.63, 3.68, 25.9], [0.16, 9.0, 26.58], [1.69, 1.02, 26.49], [-3.47, 10.04, 26.81], [-1.73, 5.06, 26.73], [3.44, 5.01, 26.53], [5.2, 0.13, 26.53], [6.86, 1.18, 26.72], [5.5, 8.91, 26.9], [2.49, 3.46, 27.24], [-0.61, 6.47, 27.5], [-0.51, 3.65, 27.29], [2.35, 6.21, 27.43], [-2.61, 8.65, 27.95], [4.6, 1.32, 27.89], [6.55, 6.96, 27.67], [6.2, 3.3, 27.78], [2.81, 1.74, 27.8], [-0.81, 8.24, 27.99], [4.62, 4.16, 29.19], [7.58, 5.06, 28.14], [10.04, 0.77, 28.5], [7.8, 0.06, 28.28], [9.63, 2.57, 28.61], [7.76, 2.17, 29.14], [5.89, 6.84, 49.25], [4.85, 1.59, 48.29], [5.0, 5.56, 48.15], [6.59, 4.05, 48.16], [3.82, 3.91, 47.0], [5.63, 6.46, 46.53], [6.67, 4.16, 45.28], [3.12, 2.91, 45.35], [4.87, 1.61, 45.34], [5.77, 6.65, 43.88], [3.99, 4.14, 43.88], [4.88, 1.62, 42.43], [4.88, 5.4, 42.43], [6.66, 4.14, 42.43], [3.99, 4.14, 40.98], [5.77, 6.65, 40.98], [6.66, 4.14, 39.53], [3.1, 2.88, 39.53], [4.88, 1.62, 39.53], [5.77, 6.65, 38.08], [3.99, 4.14, 38.08], [4.88, 1.62, 36.63], [4.88, 5.4, 36.63], [6.66, 4.14, 36.63], [3.99, 4.14, 35.18], [5.77, 6.65, 35.18], [6.6, 4.21, 33.8], [3.1, 2.91, 33.69], [4.83, 1.6, 33.79], [5.68, 6.63, 32.45], [4.03, 4.01, 32.22], [4.77, 1.68, 30.75], [4.97, 5.39, 30.74], [6.75, 4.24, 31.08], [5.85, 6.93, 29.75], [-1.22, 4.32, 49.25], [4.85, 9.14, 48.29], [8.56, 3.05, 48.15], [-0.52, 1.53, 48.16], [7.38, 1.39, 47.0], [9.18, 3.94, 46.53], [-0.44, 1.65, 45.28], [6.67, 0.39, 45.35], [4.87, 9.16, 45.34], [-1.35, 4.14, 43.88], [7.55, 1.62, 43.88], [4.88, 9.17, 42.43], [8.43, 2.88, 42.43], [-0.46, 1.62, 42.43], [7.55, 1.62, 40.98], [-1.35, 4.14, 40.98], [-0.46, 1.62, 39.53], [6.66, 0.37, 39.53], [4.88, 9.17, 39.53], [-1.35, 4.14, 38.08], [7.55, 1.62, 38.08], [4.88, 9.17, 36.63], [8.43, 2.88, 36.63], [-0.46, 1.62, 36.63], [7.55, 1.62, 35.18], [-1.35, 4.14, 35.18], [-0.42, 1.75, 33.91], [6.61, 0.4, 33.77], [4.87, 9.2, 33.74], [9.12, 4.1, 32.57], [7.28, 1.49, 32.15], [5.0, 8.98, 31.2], [8.34, 2.95, 31.12], [9.95, 1.36, 31.32], [-0.81, 3.75, 30.0], [2.34, 9.35, 49.25], [1.3, 4.11, 48.29], [1.44, 8.08, 48.15], [3.03, 6.56, 48.16], [0.27, 6.42, 47.0], [2.07, 8.97, 46.53], [3.12, 6.68, 45.28], [-0.44, 5.42, 45.35], [1.31, 4.13, 45.34], [2.21, 9.17, 43.88], [0.43, 6.65, 43.88], [1.32, 4.14, 42.43], [1.32, 7.91, 42.43], [3.1, 6.65, 42.43], [0.43, 6.65, 40.98], [2.21, 9.17, 40.98], [3.1, 6.65, 39.53], [-0.46, 5.4, 39.53], [1.32, 4.14, 39.53], [2.21, 9.17, 38.08], [0.43, 6.65, 38.08], [1.32, 4.14, 36.63], [1.32, 7.91, 36.63], [3.1, 6.65, 36.63], [0.43, 6.65, 35.18], [2.21, 9.17, 35.18], [3.12, 6.56, 33.72], [-0.37, 5.4, 33.66], [1.34, 4.14, 33.82], [1.98, 9.14, 32.33], [0.34, 6.65, 32.15], [1.56, 4.69, 29.3], [1.63, 7.97, 30.76], [3.09, 6.56, 30.9], [2.78, 9.24, 29.65], [2.34, 1.81, 49.25], [-2.26, 6.62, 48.29], [1.44, 0.53, 48.15], [-0.52, 9.08, 48.16], [7.38, 8.94, 47.0], [2.07, 1.43, 46.53], [-0.44, 9.19, 45.28], [6.67, 7.94, 45.35], [-2.25, 6.64, 45.34], [2.21, 1.62, 43.88], [-3.12, 9.17, 43.88], [-2.24, 6.65, 42.43], [1.32, 0.37, 42.43], [-0.46, 9.17, 42.43], [-3.12, 9.17, 40.98], [2.21, 1.62, 40.98], [-0.46, 9.17, 39.53], [6.66, 7.91, 39.53], [-2.24, 6.65, 39.53], [2.21, 1.62, 38.08], [-3.12, 9.17, 38.08], [-2.24, 6.65, 36.63], [1.32, 0.37, 36.63], [-0.46, 9.17, 36.63], [-3.12, 9.17, 35.18], [2.21, 1.62, 35.18], [-0.46, 9.14, 33.76], [6.74, 7.81, 33.74], [-2.23, 6.68, 33.79], [2.19, 1.39, 32.32], [-2.95, 8.92, 31.92], [-2.12, 6.44, 30.67], [1.03, 0.62, 30.9], [-0.13, 8.31, 29.73], [2.18, 1.55, 29.52]], "largest_force_eV_per_A": 0.078}, "notes_on_the_results": {"warnings": ["Gd₃Ga₅O₁₂'s bare levels, and so the dipole, are those of its partly filled plane, and may be far from a real surface's. So may the line-up, where the crystals hardly bond.", "In the slab of BaZrO₃, the elements' potentials have shifted from the bulk's by amounts that differ by 0.39 eV, and their mean places its edges.", "BaZrO₃'s bare levels, and so the dipole, are those of its partly filled plane, and may be far from a real surface's. So may the line-up, where the crystals hardly bond.", "The joined cell has rearranged, moving an atom of O in Gd₃Ga₅O₁₂ by 1.3 Å and an atom of Ba in BaZrO₃ by 1.6 Å, and another search could end elsewhere.", "The crystals have begun to react or mix, and the values include that. These atoms have lost at least half of their shortest bonds to their own crystal, and are bonded to the other: 1 O of Gd₃Ga₅O₁₂ (from Ga to Zr), 1 Ba of BaZrO₃ (from O to O) and 1 O of BaZrO₃ (from Zr to Ga)."]}, "run_times": ["structure search with the learned potential PET-MAD and D3 (340 atoms): 1,294 s on 16 vCPUs (AMD EPYC).", "r²SCAN+rVV10 potentials and edges of a bulk crystal in our DFT code (80 atoms): 51 s on 16 vCPUs (Intel Xeon).", "HSE06 band edges of a bulk crystal in our DFT code (80 atoms): 494 s on 60 vCPUs (AMD EPYC).", "r²SCAN+rVV10 potentials and edges of a bulk crystal in our DFT code (5 atoms): 5 s on 16 vCPUs (AMD EPYC).", "HSE06 band edges of a bulk crystal in our DFT code (5 atoms): 5 s on 16 vCPUs (AMD EPYC).", "r²SCAN+rVV10 relaxation of a slab in our DFT code (340 atoms): 3,390 s on 60 vCPUs (Intel Xeon).", "r²SCAN+rVV10 single point of a slab in our DFT code (340 atoms): 932 s on 60 vCPUs (AMD EPYC).", "r²SCAN+rVV10 relaxation of a slab in our DFT code (200 atoms): 2,162 s on 16 vCPUs (AMD EPYC).", "r²SCAN+rVV10 single point of a slab in our DFT code (200 atoms): 576 s on 16 vCPUs (AMD EPYC).", "r²SCAN+rVV10 relaxation of a slab in our DFT code (140 atoms): 117 s on 16 vCPUs (AMD EPYC).", "r²SCAN+rVV10 single point of a slab in our DFT code (140 atoms): 84 s on 16 vCPUs (AMD EPYC)."]}